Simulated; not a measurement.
{"material": "R-3 ZnTiO₃(0001) on Fm-3m MgS(100)", "family": "junctions of semiconductors and insulators", "design": {"substrate": "MgS", "film": "ZnTiO3", "fit": 1}, "method": "One abrupt interface between two stoichiometric slabs in vacuum, at 0 K, with the film strained to the substrate. Indices are on the axes of each space group's standard setting. Each crystal was relaxed beforehand in r²SCAN+rVV10 in VASP. The learned potential PET-MAD ranked its faces and endings, and with D3 chose the arrangement, and but for magnetic metals and some other magnets set the film's thinning and inner displacements and each slab's far face, which DFT holds as they are. r²SCAN+rVV10 in our DFT code (PAW, 480 eV, dipole correction) relaxed up to 6 Å on each side of the interface, and the same atoms of each slab alone, for up to three pairs of endings. The values are those of the pair with the highest work of separation less the cost of its two cuts, which is the potential's less what the bare slabs gain in DFT. Band edges are those of the unstrained bulk crystals in HSE06, plus any spin–orbit shift from r²SCAN in VASP, lined up by the atoms' potentials in each slab's middle, and followed to the interface along any field there.", "check_against_measurements": {"summary": "The valence offsets were compared with published measurements on 103 pairs, whatever face was measured, and the conduction offsets on 40, many of them derived from measured gaps. They were 0.91 and 0.93 eV off (root mean square). Half of the valence offsets were within 0.38 eV, but 19 missed by over 1 eV, and the worst by 3.9 eV. Sorted afterwards, those with a face that is said to be made neutral by a partly filled plane, or with a warning of a field, did no better than predicting no change, and those with a gap of over 6 eV were about 1.2 eV off. The work and the dipole are unchecked. About a fifth of the library was added after this comparison: most of its magnets, ordered alloys and semimetals, every crystal of over 24 atoms, and those with Pr, Nd or a noble gas.", "properties": {"valence offset": {"bar": "missed, with a mean error in a change of 0.92 eV, against a bar of 0.35 and 1.76 for predicting no change", "least_change_taken_as_resolved": "0.95 eV"}, "conduction offset": {"bar": "missed, with a mean error in a change of 0.70 eV, against a bar of 0.35 and 1.42 for predicting no change", "least_change_taken_as_resolved": "0.95 eV"}}}, "known_limit": "Our DFT code often warns that a k-mesh, which is shifted off Γ, lacks the crystal's symmetry. For 107 bulk crystals with that warning, the HSE06 gaps were within 0.1 eV of VASP's. Its effect on the slabs is untested.", "warnings": ["Nothing tests how far the two crystals would react in time, or whether this interface could be grown. Other faces, endings or oxygen contents can give very different values."], "substrate": {"formula": "MgS", "space_group": "Fm-3m", "lattice_lengths_A": [5.18, 5.18, 5.18], "face": "(100)", "cells_in_the_ending": 1, "outer_planes_before_relaxing": "MgS, MgS at 2.6 Å", "on_the_relaxed_bare_face": "each element's outermost atom lies at a depth of 0.0 Å for S and 0.2 Å for Mg", "hse06_gap_eV": 3.83, "r2scan_rvv10_gap_without_spin_orbit_coupling_eV": 3.46, "spin_orbit_coupling_included": false, "bare_ionisation_energy_eV": 5.99, "bare_electron_affinity_eV": 2.16}, "film": {"formula": "ZnTiO3", "space_group": "R-3", "lattice_lengths_A": [5.069, 5.069, 13.822], "face": "(0001)", "cells_in_the_ending": 1, "outer_planes_before_relaxing": "Zn, O₃ at 0.8 Å, Ti at 1.6 Å, Ti at 2.2 Å", "on_the_relaxed_bare_face": "each element's outermost atom lies at a depth of 0.0 Å for Zn, 0.2 Å for O and 1.0 Å for Ti", "note": "The lattice lengths are the unstrained crystal's, and the bare levels the strained film's.", "hse06_gap_eV": 4.76, "r2scan_rvv10_gap_without_spin_orbit_coupling_eV": 3.45, "spin_orbit_coupling_included": true, "bare_ionisation_energy_eV": 7.47, "bare_electron_affinity_eV": 2.71}, "fit": "3 cells of ZnTiO₃(0001) on 5 of MgS(100), with [1-210] along [001], in 67.1 Å² and 190 atoms; the film is strained by +2.2% and −1.7% in the plane and −0.1% along its normal", "values": {"valence_offset_eV": -1.71, "conduction_offset_eV": -0.79, "work_of_separation_J_per_m2": 0.68, "shortest_distance_across_A": 2.21, "interface_dipole_eV": -0.23, "alignment": "staggered (type II), with the lower conduction edge in ZnTiO₃ and the higher valence edge in MgS"}, "standard_errors": {}, "definitions": {"valence_offset_eV": "The film's valence edge less the substrate's.", "conduction_offset_eV": "The film's conduction edge less the substrate's.", "work_of_separation_J_per_m2": "The energy to part the interface into two relaxed slabs, with the film still strained.", "shortest_distance_across_A": "The shortest distance between an atom of the substrate and one of the film.", "interface_dipole_eV": "How far joining raises the film's levels against the substrate's, from where a common vacuum level puts them."}, "search": ["the learned potential PET-MAD, with D3's dispersion, relaxed 32 placings, and has a work of separation of 0.72 J/m² for this one", "MgS ends, before relaxing and in one cell of its face, in MgS, MgS at 2.6 Å", "ZnTiO₃ ends, before relaxing and in one cell of its face, in Zn, O₃ at 0.8 Å, Ti at 1.6 Å, Ti at 2.2 Å"], "other_endings": [], "bonding": "shortest distance across 2.21 Å (O–Mg, the film's atom first); contacts within 1.17 times their covalent radii and 0.7 Å of both atoms' shortest: O–Mg 4.5 per nm² at 2.21–2.25 Å, Zn–S 4.5 per nm² at 2.43–2.46 Å, Zn–Mg 6.0 per nm² at 2.82–3.02 Å", "structure": {"cell_A": [[3.663, 3.663, 0.0], [-10.989, 7.326, 0.0], [0.0, 0.0, 48.0]], "symbols": "Mg S Mg S Mg S Mg S Mg S Mg S Mg S Mg S Mg S Mg S Mg S Mg S Mg S Mg S Mg S Mg S Mg S Mg S Mg S Mg S Mg S Mg S Mg S Mg S Mg S Mg S Mg S Mg S Mg S Mg S Mg S Mg S Mg S Mg S Mg S Zn O O O Ti Ti O O O Zn Zn O O O Ti Ti O O O Zn Zn O O O Ti Ti O O O Zn Zn O O O Ti Ti O O O Zn Zn O O O Ti Ti O O O Zn Zn O O O Ti Ti O O O Zn Zn O O O Ti Ti O O O Zn Zn O O O Ti Ti O O O Zn Zn O O O Ti Ti O O O Zn Zn O O O Ti Ti O O O Zn Zn O O O Ti Ti O O O Zn Zn O O O Ti Ti O O O Zn", "substrate_atoms": 70, "positions_from_the_learned_potential_A": [[-7.33, 7.32, 6.91], [-5.5, 9.15, 6.73], [-5.49, 9.16, 9.34], [-7.33, 10.99, 9.42], [-7.33, 7.33, 11.98], [-5.49, 9.16, 11.98], [-5.49, 9.16, 14.58], [-3.66, 7.33, 14.58], [-7.33, 7.33, 17.17], [-5.49, 9.16, 17.17], [-5.45, 9.23, 19.76], [-7.25, 7.35, 19.74], [-7.21, 7.49, 22.2], [-5.39, 9.3, 22.4], [-3.67, 3.66, 6.91], [-1.83, 5.49, 6.73], [-1.83, 5.49, 9.34], [-3.66, 7.32, 9.42], [-3.66, 3.66, 11.98], [-1.83, 5.49, 11.98], [-1.83, 5.49, 14.58], [-0.0, 3.66, 14.58], [-3.66, 3.66, 17.17], [-1.83, 5.49, 17.17], [-1.88, 5.54, 19.79], [-3.65, 3.64, 19.78], [-3.64, 3.63, 22.61], [-1.8, 5.43, 22.29], [-3.67, 7.32, 6.91], [-5.5, 5.49, 6.73], [-5.49, 5.49, 9.34], [-7.33, 7.32, 9.42], [-3.66, 7.33, 11.98], [-5.49, 5.49, 11.98], [-5.49, 5.49, 14.58], [-3.66, 3.66, 14.58], [-3.66, 7.33, 17.17], [-5.49, 5.49, 17.17], [-5.4, 5.5, 19.77], [-3.64, 7.41, 19.82], [-3.38, 7.47, 22.7], [-5.34, 5.65, 22.39], [3.66, 3.66, 6.91], [-9.16, 9.15, 6.73], [-9.16, 9.16, 9.34], [-0.0, 3.66, 9.42], [0.0, 0.0, 11.98], [-9.16, 9.16, 11.98], [1.83, 1.83, 14.58], [-7.33, 7.33, 14.58], [0.0, 0.0, 17.17], [-9.16, 9.16, 17.17], [-9.17, 9.13, 19.76], [3.63, 3.65, 19.78], [3.49, 3.62, 22.58], [1.76, 1.78, 22.29], [-0.0, 3.66, 6.91], [-1.83, 1.83, 6.73], [-1.83, 1.83, 9.34], [-3.66, 3.66, 9.42], [0.0, 3.66, 11.98], [-1.83, 1.83, 11.98], [-1.83, 1.83, 14.58], [-7.33, 10.99, 14.58], [0.0, 3.66, 17.17], [-1.83, 1.83, 17.17], [-1.92, 1.76, 19.71], [-0.07, 3.6, 19.66], [-0.17, 3.46, 22.05], [-2.02, 1.66, 22.36], [-9.28, 7.03, 41.27], [-6.89, 9.35, 41.05], [-4.83, 7.62, 41.05], [-7.45, 6.68, 41.03], [-7.22, 5.03, 40.22], [-6.37, 7.87, 39.73], [-3.06, 7.2, 38.85], [-5.09, 8.98, 38.87], [-6.1, 6.22, 38.89], [-9.22, 7.06, 38.01], [-7.18, 4.96, 37.28], [-4.8, 7.25, 36.46], [-7.68, 6.71, 36.45], [-6.6, 9.48, 36.45], [-6.38, 7.82, 35.63], [-9.19, 7.0, 35.07], [-5.89, 6.34, 34.25], [-7.89, 8.11, 34.26], [-5.3, 9.0, 34.26], [-7.17, 4.99, 33.43], [-6.37, 7.8, 32.67], [-7.64, 6.44, 31.85], [-5.65, 4.68, 31.84], [-4.57, 7.45, 31.84], [-9.23, 7.01, 31.03], [-7.16, 4.96, 30.47], [-5.08, 9.19, 29.65], [-5.86, 6.07, 29.66], [-3.27, 6.96, 29.66], [-6.35, 7.83, 28.9], [-9.25, 6.94, 28.1], [-6.86, 9.26, 27.26], [-4.8, 7.44, 27.33], [-7.44, 6.55, 27.34], [-7.21, 4.95, 26.45], [-6.33, 7.74, 26.04], [-3.05, 7.06, 24.85], [-5.05, 8.83, 25.26], [-6.12, 6.09, 25.25], [-9.09, 6.88, 24.49], [-4.39, 5.81, 41.27], [-5.67, 4.46, 41.05], [-3.61, 2.73, 41.05], [-2.57, 5.46, 41.03], [-2.34, 3.81, 40.22], [-1.49, 6.65, 39.73], [-1.84, 2.32, 38.85], [-3.87, 4.1, 38.87], [-1.22, 4.99, 38.89], [-4.33, 5.84, 38.01], [-2.3, 3.74, 37.28], [0.09, 6.03, 36.46], [-2.8, 5.49, 36.45], [-5.38, 4.6, 36.45], [-1.49, 6.6, 35.63], [-4.31, 5.77, 35.07], [-1.01, 5.12, 34.25], [-3.01, 6.89, 34.26], [-4.08, 4.11, 34.26], [-2.29, 3.77, 33.43], [-1.48, 6.58, 32.67], [-2.76, 5.22, 31.85], [-0.76, 3.46, 31.84], [-3.35, 2.56, 31.84], [-4.34, 5.79, 31.03], [-2.27, 3.74, 30.47], [-3.86, 4.31, 29.65], [-0.97, 4.85, 29.66], [-2.05, 2.08, 29.66], [-1.47, 6.6, 28.81], [-4.33, 5.68, 28.09], [-5.58, 4.28, 27.2], [-3.58, 2.6, 27.21], [-2.63, 5.36, 27.1], [-2.23, 3.66, 26.4], [-1.49, 6.5, 25.82], [-1.72, 2.25, 25.18], [-3.85, 3.82, 24.8], [-1.09, 4.84, 25.17], [-4.38, 5.66, 24.63], [0.49, 4.59, 41.27], [-0.78, 3.24, 41.05], [1.28, 1.51, 41.05], [2.32, 4.24, 41.03], [2.55, 2.59, 40.22], [-0.27, 1.76, 39.73], [-7.95, 8.42, 38.85], [1.02, 2.88, 38.87], [0.0, 0.11, 38.89], [0.55, 4.62, 38.01], [-8.4, 9.84, 37.28], [-9.68, 8.47, 36.46], [2.09, 4.27, 36.45], [-0.5, 3.38, 36.45], [-0.27, 1.72, 35.63], [0.58, 4.55, 35.07], [0.21, 0.24, 34.25], [-1.79, 2.0, 34.26], [0.8, 2.89, 34.26], [-8.39, 9.87, 33.43], [-0.26, 1.69, 32.67], [2.12, 4.0, 31.85], [-6.87, 9.56, 31.84], [-9.45, 8.67, 31.84], [0.54, 4.57, 31.03], [-8.38, 9.84, 30.47], [1.03, 3.09, 29.65], [-10.74, 7.29, 29.66], [-8.15, 8.18, 29.66], [-0.25, 1.74, 28.87], [0.61, 4.51, 28.05], [-0.7, 3.13, 27.33], [-9.64, 8.67, 27.17], [2.4, 4.1, 27.16], [-8.39, 9.78, 26.27], [-0.16, 1.63, 25.89], [-7.85, 8.25, 25.04], [1.02, 2.81, 25.09], [0.02, 0.05, 24.82], [0.71, 4.63, 24.52]], "relaxed_positions_A": [[-7.33, 7.32, 6.91], [-5.5, 9.15, 6.73], [-5.49, 9.16, 9.34], [-7.33, 10.99, 9.42], [-7.33, 7.33, 11.98], [-5.49, 9.16, 11.98], [-5.49, 9.16, 14.58], [-3.66, 7.33, 14.58], [-7.33, 7.33, 17.17], [-5.49, 9.16, 17.17], [-5.45, 9.22, 19.76], [-7.25, 7.35, 19.75], [-7.23, 7.48, 22.22], [-5.4, 9.29, 22.43], [-3.67, 3.66, 6.91], [-1.83, 5.49, 6.73], [-1.83, 5.49, 9.34], [-3.66, 7.32, 9.42], [-3.66, 3.66, 11.98], [-1.83, 5.49, 11.98], [-1.83, 5.49, 14.58], [0.0, 3.66, 14.58], [-3.66, 3.66, 17.17], [-1.83, 5.49, 17.17], [-1.88, 5.54, 19.8], [-3.65, 3.64, 19.79], [-3.63, 3.63, 22.64], [-1.8, 5.43, 22.32], [-3.67, 7.32, 6.91], [-5.5, 5.49, 6.73], [-5.49, 5.49, 9.34], [-7.33, 7.32, 9.42], [-3.66, 7.33, 11.98], [-5.49, 5.49, 11.98], [-5.49, 5.49, 14.58], [-3.66, 3.66, 14.58], [-3.66, 7.33, 17.17], [-5.49, 5.49, 17.17], [-5.4, 5.5, 19.77], [-3.64, 7.41, 19.83], [-3.38, 7.47, 22.74], [-5.35, 5.64, 22.42], [3.66, 3.66, 6.91], [-9.16, 9.15, 6.73], [-9.16, 9.16, 9.34], [-0.0, 3.66, 9.42], [0.0, 0.0, 11.98], [-9.16, 9.16, 11.98], [1.83, 1.83, 14.58], [-7.33, 7.33, 14.58], [0.0, 0.0, 17.17], [-9.16, 9.16, 17.17], [-9.17, 9.12, 19.77], [3.63, 3.65, 19.79], [3.49, 3.62, 22.62], [1.76, 1.78, 22.31], [-0.0, 3.66, 6.91], [-1.83, 1.83, 6.73], [-1.83, 1.83, 9.34], [-3.66, 3.66, 9.42], [0.0, 3.66, 11.98], [-1.83, 1.83, 11.98], [-1.83, 1.83, 14.58], [-7.33, 10.99, 14.58], [0.0, 3.66, 17.17], [-1.83, 1.83, 17.17], [-1.91, 1.76, 19.7], [-0.06, 3.6, 19.67], [-0.16, 3.48, 22.06], [-2.01, 1.67, 22.39], [-9.28, 7.02, 41.31], [-6.89, 9.34, 41.1], [-4.83, 7.61, 41.09], [-7.46, 6.67, 41.08], [-7.22, 5.03, 40.27], [-6.37, 7.86, 39.78], [-3.07, 7.2, 38.89], [-5.09, 8.97, 38.91], [-6.11, 6.21, 38.93], [-9.22, 7.06, 38.06], [-7.19, 4.95, 37.33], [-4.8, 7.24, 36.5], [-7.68, 6.7, 36.49], [-6.61, 9.48, 36.49], [-6.38, 7.82, 35.68], [-9.2, 6.99, 35.12], [-5.9, 6.33, 34.29], [-7.9, 8.1, 34.3], [-5.31, 8.99, 34.31], [-7.17, 4.98, 33.47], [-6.37, 7.79, 32.71], [-7.65, 6.43, 31.9], [-5.65, 4.67, 31.88], [-4.57, 7.44, 31.89], [-9.23, 7.0, 31.07], [-7.16, 4.95, 30.51], [-5.08, 9.18, 29.69], [-5.86, 6.06, 29.7], [-3.27, 6.95, 29.7], [-6.35, 7.82, 28.93], [-9.25, 6.94, 28.14], [-6.86, 9.26, 27.3], [-4.8, 7.44, 27.37], [-7.44, 6.56, 27.38], [-7.21, 4.95, 26.5], [-6.33, 7.74, 26.07], [-3.05, 7.05, 24.89], [-5.05, 8.83, 25.3], [-6.13, 6.09, 25.29], [-9.09, 6.88, 24.51], [-4.4, 5.8, 41.31], [-5.67, 4.45, 41.1], [-3.61, 2.73, 41.09], [-2.57, 5.45, 41.08], [-2.34, 3.8, 40.27], [-1.49, 6.64, 39.78], [-1.85, 2.31, 38.89], [-3.87, 4.09, 38.91], [-1.22, 4.99, 38.93], [-4.34, 5.83, 38.06], [-2.3, 3.73, 37.33], [0.09, 6.02, 36.5], [-2.8, 5.48, 36.49], [-5.39, 4.59, 36.49], [-1.5, 6.59, 35.68], [-4.31, 5.77, 35.12], [-1.01, 5.11, 34.29], [-3.01, 6.88, 34.3], [-4.09, 4.11, 34.31], [-2.29, 3.76, 33.47], [-1.49, 6.57, 32.71], [-2.76, 5.21, 31.9], [-0.76, 3.45, 31.88], [-3.35, 2.56, 31.89], [-4.35, 5.78, 31.07], [-2.28, 3.73, 30.51], [-3.86, 4.3, 29.69], [-0.98, 4.84, 29.7], [-2.05, 2.07, 29.7], [-1.47, 6.59, 28.84], [-4.33, 5.67, 28.12], [-5.58, 4.28, 27.24], [-3.58, 2.6, 27.25], [-2.62, 5.36, 27.15], [-2.23, 3.66, 26.44], [-1.49, 6.5, 25.85], [-1.73, 2.24, 25.21], [-3.85, 3.83, 24.85], [-1.1, 4.84, 25.21], [-4.39, 5.67, 24.65], [0.49, 4.58, 41.31], [-0.79, 3.23, 41.1], [1.27, 1.5, 41.09], [2.31, 4.23, 41.08], [2.54, 2.58, 40.27], [-0.27, 1.75, 39.78], [-7.95, 8.42, 38.89], [1.02, 2.87, 38.91], [-0.0, 0.1, 38.93], [0.55, 4.61, 38.06], [-8.41, 9.83, 37.33], [-9.68, 8.47, 36.5], [2.08, 4.26, 36.49], [-0.5, 3.37, 36.49], [-0.28, 1.71, 35.68], [0.57, 4.55, 35.12], [0.21, 0.23, 34.29], [-1.79, 1.99, 34.3], [0.8, 2.88, 34.31], [-8.39, 9.86, 33.47], [-0.27, 1.68, 32.71], [2.12, 3.99, 31.9], [-6.87, 9.55, 31.88], [-9.46, 8.66, 31.89], [0.54, 4.56, 31.07], [-8.38, 9.84, 30.51], [1.02, 3.08, 29.69], [-10.74, 7.29, 29.7], [-8.16, 8.18, 29.7], [-0.25, 1.73, 28.89], [0.61, 4.51, 28.08], [-0.7, 3.13, 27.37], [-9.65, 8.68, 27.22], [2.42, 4.1, 27.21], [-8.4, 9.77, 26.32], [-0.17, 1.62, 25.93], [-7.85, 8.25, 25.09], [1.03, 2.82, 25.15], [0.02, 0.05, 24.86], [0.7, 4.63, 24.54]], "largest_force_eV_per_A": 0.022}, "run_times": ["structure search with the learned potential PET-MAD and D3 (190 atoms): 431 s on 16 vCPUs (AMD EPYC).", "r²SCAN+rVV10 potentials and edges of a bulk crystal in our DFT code, 2 runs (2 to 10 atoms): 3 to 10 s each on 16 vCPUs (AMD EPYC).", "HSE06 band edges of a bulk crystal in our DFT code, 2 runs (2 to 10 atoms): 4 to 10 s each on 16 vCPUs (AMD EPYC).", "r²SCAN+rVV10 relaxation of a slab in our DFT code, 3 runs (70 to 190 atoms): 52 to 977 s each on 16 vCPUs (AMD EPYC, Intel Xeon).", "r²SCAN+rVV10 single point of a slab in our DFT code, 3 runs (70 to 190 atoms): 19 to 168 s each on 16 vCPUs (AMD EPYC, Intel Xeon)."]}